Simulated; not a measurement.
{"series": "Diffusion of V along the Σ5 (310)[001] symmetric tilt boundary of metals", "what_changes": "the host", "about": "These values are gathered from the members' own records, and the series may have further members that aren't given here. A pair of members is compared in the methods that have both. The methods disagree on it if two put it in opposite orders, each by more than any stated margin, and it's otherwise too close to tell if one is within that margin. Signs are counted likewise. A percentage is null where the mean size is within the margin. Agreement between methods doesn't show that they're right.", "quantities": [{"quantity": "activation energy in the easiest direction, in eV", "methods_and_checks": ["r²SCAN forms and saddles in the DFT code, from a learned potential's search, with the other methods as single points on those structures, scaled to their own lattices. They're at 0 K, with one defect in a small periodic cell. Each activation energy counts from the lowest state in its own cell, so a boundary that binds the mover can have a higher one than the crystal and still carry more. H, B, C, N and O were made to travel only as interstitials. This sort missed its lab check, of activation energies in metals. Differences between guests in one metal were off by 0.41 eV, or 148% of their measured size. Differences between metals' self-diffusion were off by 0.50 eV, or 54% of their measured size. Most guests' measurements are of the triple product, which includes segregation, and were compared with the route's top over the guest in the perfect crystal. The median of three of our higher-energy boundaries stood for a polycrystal. Each was taken in its easiest direction, though a real polycrystal needs the harder ones too."], "members": [{"member": "Cu (fcc)", "r²SCAN": 1.53, "PBEsol": 1.47, "RPBE": 1.3}, {"member": "Mo (bcc)", "r²SCAN": 2.58, "PBEsol": 2.45, "RPBE": 2.42}, {"member": "Rh (fcc)", "note": "For V as an interstitial, or on a site beside an interstitial Rh atom, at the boundary: its highest hop along [001] moves 7 atoms at once, by 9.3 Å in all, in a cell only 9.7 Å wide, so its barrier may depend on that width.", "r²SCAN": 1.52, "PBEsol": 1.57, "RPBE": 1.38}, {"member": "Ir (fcc)", "r²SCAN": 2.38, "PBEsol": 2.38, "RPBE": 2.16}], "agreement": {"margin": 0.05, "all methods": {"on_each_member's_sign": {"agree": 4, "disagree": 0}, "on_each_pair's_order": {"agree": 5, "disagree": 0, "too_close_to_tell": 1}}, "PBEsol against r²SCAN": {"on_each_member's_sign": {"agree": 4, "disagree": 0}, "on_each_pair's_order": {"agree": 5, "disagree": 0, "too_close_to_tell": 1}, "mean_difference": -0.035, "mean_absolute_difference_as_percent_of_the_mean_size": 3.0, "mean_absolute_difference_in_changes_between_members_as_percent_of_their_mean_size": 14.9}, "RPBE against r²SCAN": {"on_each_member's_sign": {"agree": 4, "disagree": 0}, "on_each_pair's_order": {"agree": 5, "disagree": 0, "too_close_to_tell": 1}, "mean_difference": -0.188, "mean_absolute_difference_as_percent_of_the_mean_size": 9.4, "mean_absolute_difference_in_changes_between_members_as_percent_of_their_mean_size": 8.2}}}, {"quantity": "segregation energy of the lowest state, in eV (negative where it's bound)", "methods_and_checks": ["r²SCAN forms and saddles in the DFT code, from a learned potential's search, with the other methods as single points on those structures, scaled to their own lattices. They're at 0 K, with one defect in a small periodic cell. Each activation energy counts from the lowest state in its own cell, so a boundary that binds the mover can have a higher one than the crystal and still carry more. H, B, C, N and O were made to travel only as interstitials. This sort missed its lab check, of activation energies in metals. Differences between guests in one metal were off by 0.41 eV, or 148% of their measured size. Differences between metals' self-diffusion were off by 0.50 eV, or 54% of their measured size. Most guests' measurements are of the triple product, which includes segregation, and were compared with the route's top over the guest in the perfect crystal. The median of three of our higher-energy boundaries stood for a polycrystal. Each was taken in its easiest direction, though a real polycrystal needs the harder ones too."], "members": [{"member": "Cu (fcc)", "r²SCAN": -0.65, "PBEsol": -0.52, "RPBE": -0.46}, {"member": "Mo (bcc)", "r²SCAN": 0.04, "PBEsol": 0.04, "RPBE": 0.04}, {"member": "Rh (fcc)", "note": "For V as an interstitial, or on a site beside an interstitial Rh atom, at the boundary: its highest hop along [001] moves 7 atoms at once, by 9.3 Å in all, in a cell only 9.7 Å wide, so its barrier may depend on that width.", "r²SCAN": -0.17, "PBEsol": -0.17, "RPBE": -0.16}, {"member": "Ir (fcc)", "r²SCAN": -0.22, "PBEsol": -0.21, "RPBE": -0.2}], "agreement": {"margin": 0.05, "all methods": {"on_each_member's_sign": {"agree": 3, "disagree": 0, "too_close_to_tell": 1}, "on_each_pair's_order": {"agree": 5, "disagree": 0, "too_close_to_tell": 1}}, "PBEsol against r²SCAN": {"on_each_member's_sign": {"agree": 3, "disagree": 0, "too_close_to_tell": 1}, "on_each_pair's_order": {"agree": 5, "disagree": 0, "too_close_to_tell": 1}, "mean_difference": 0.035, "mean_absolute_difference_as_percent_of_the_mean_size": 13.0, "mean_absolute_difference_in_changes_between_members_as_percent_of_their_mean_size": 18.9}, "RPBE against r²SCAN": {"on_each_member's_sign": {"agree": 3, "disagree": 0, "too_close_to_tell": 1}, "on_each_pair's_order": {"agree": 5, "disagree": 0, "too_close_to_tell": 1}, "mean_difference": 0.055, "mean_absolute_difference_as_percent_of_the_mean_size": 20.4, "mean_absolute_difference_in_changes_between_members_as_percent_of_their_mean_size": 27.4}}}, {"quantity": "activation energy in the easiest direction less the perfect crystal's, in eV", "methods_and_checks": ["r²SCAN forms and saddles in the DFT code, from a learned potential's search, with the other methods as single points on those structures, scaled to their own lattices. They're at 0 K, with one defect in a small periodic cell. Each activation energy counts from the lowest state in its own cell, so a boundary that binds the mover can have a higher one than the crystal and still carry more. H, B, C, N and O were made to travel only as interstitials. This sort missed its lab check, of activation energies in metals. Differences between guests in one metal were off by 0.41 eV, or 148% of their measured size. Differences between metals' self-diffusion were off by 0.50 eV, or 54% of their measured size. Most guests' measurements are of the triple product, which includes segregation, and were compared with the route's top over the guest in the perfect crystal. The median of three of our higher-energy boundaries stood for a polycrystal. Each was taken in its easiest direction, though a real polycrystal needs the harder ones too."], "members": [{"member": "Cu (fcc)", "r²SCAN": -0.38, "PBEsol": -0.57, "RPBE": -0.36}, {"member": "Mo (bcc)", "r²SCAN": -2.0, "PBEsol": -1.95, "RPBE": -1.67}, {"member": "Rh (fcc)", "note": "For V as an interstitial, or on a site beside an interstitial Rh atom, at the boundary: its highest hop along [001] moves 7 atoms at once, by 9.3 Å in all, in a cell only 9.7 Å wide, so its barrier may depend on that width.", "r²SCAN": -2.01, "PBEsol": -2.34, "RPBE": -1.91}, {"member": "Ir (fcc)", "r²SCAN": -1.97, "PBEsol": -2.34, "RPBE": -1.95}], "agreement": {"margin": 0.05, "all methods": {"on_each_member's_sign": {"agree": 4, "disagree": 0}, "on_each_pair's_order": {"agree": 3, "disagree": 0, "too_close_to_tell": 3}}, "PBEsol against r²SCAN": {"on_each_member's_sign": {"agree": 4, "disagree": 0}, "on_each_pair's_order": {"agree": 3, "disagree": 0, "too_close_to_tell": 3}, "mean_difference": -0.21, "mean_absolute_difference_as_percent_of_the_mean_size": 14.8, "mean_absolute_difference_in_changes_between_members_as_percent_of_their_mean_size": 28.5}, "RPBE against r²SCAN": {"on_each_member's_sign": {"agree": 4, "disagree": 0}, "on_each_pair's_order": {"agree": 3, "disagree": 0, "too_close_to_tell": 3}, "mean_difference": 0.117, "mean_absolute_difference_as_percent_of_the_mean_size": 7.4, "mean_absolute_difference_in_changes_between_members_as_percent_of_their_mean_size": 20.5}}}, {"quantity": "activation energy of that mover's dilute flux in the easiest direction less the perfect crystal's, in eV (with the segregation energy counted)", "methods_and_checks": ["r²SCAN forms and saddles in the DFT code, from a learned potential's search, with the other methods as single points on those structures, scaled to their own lattices. They're at 0 K, with one defect in a small periodic cell. Each activation energy counts from the lowest state in its own cell, so a boundary that binds the mover can have a higher one than the crystal and still carry more. H, B, C, N and O were made to travel only as interstitials. This sort missed its lab check, of activation energies in metals. Differences between guests in one metal were off by 0.41 eV, or 148% of their measured size. Differences between metals' self-diffusion were off by 0.50 eV, or 54% of their measured size. Most guests' measurements are of the triple product, which includes segregation, and were compared with the route's top over the guest in the perfect crystal. The median of three of our higher-energy boundaries stood for a polycrystal. Each was taken in its easiest direction, though a real polycrystal needs the harder ones too."], "members": [{"member": "Cu (fcc)", "r²SCAN": -1.03, "PBEsol": -1.09, "RPBE": -0.83}, {"member": "Mo (bcc)", "r²SCAN": -1.96, "PBEsol": -1.91, "RPBE": -1.64}, {"member": "Rh (fcc)", "note": "For V as an interstitial, or on a site beside an interstitial Rh atom, at the boundary: its highest hop along [001] moves 7 atoms at once, by 9.3 Å in all, in a cell only 9.7 Å wide, so its barrier may depend on that width.", "r²SCAN": -2.19, "PBEsol": -2.51, "RPBE": -2.07}, {"member": "Ir (fcc)", "r²SCAN": -2.19, "PBEsol": -2.54, "RPBE": -2.14}], "agreement": {"margin": 0.05, "all methods": {"on_each_member's_sign": {"agree": 4, "disagree": 0}, "on_each_pair's_order": {"agree": 5, "disagree": 0, "too_close_to_tell": 1}}, "PBEsol against r²SCAN": {"on_each_member's_sign": {"agree": 4, "disagree": 0}, "on_each_pair's_order": {"agree": 5, "disagree": 0, "too_close_to_tell": 1}, "mean_difference": -0.17, "mean_absolute_difference_as_percent_of_the_mean_size": 10.6, "mean_absolute_difference_in_changes_between_members_as_percent_of_their_mean_size": 39.4}, "RPBE against r²SCAN": {"on_each_member's_sign": {"agree": 4, "disagree": 0}, "on_each_pair's_order": {"agree": 5, "disagree": 0, "too_close_to_tell": 1}, "mean_difference": 0.173, "mean_absolute_difference_as_percent_of_the_mean_size": 9.4, "mean_absolute_difference_in_changes_between_members_as_percent_of_their_mean_size": 24.0}}}]}